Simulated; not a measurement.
{"material": "Pnma Ba₃GeO(010) on I4/mmm Ba₂ZrS₄(001)", "family": "junctions of semiconductors and insulators", "design": {"substrate": "Ba2ZrS4", "film": "Ba3GeO", "fit": 1}, "method": "One abrupt interface between two stoichiometric slabs in vacuum, at 0 K, with the film strained to the substrate. Indices are on the axes of each space group's standard setting. Each crystal was relaxed beforehand in r²SCAN+rVV10 in VASP. The learned potential PET-MAD ranked its faces and endings, and with D3 chose the arrangement, and but for magnetic metals and some other magnets set the film's thinning and inner displacements and each slab's far face, which DFT holds as they are. r²SCAN+rVV10 in our DFT code (PAW, 480 eV, dipole correction) relaxed up to 6 Å on each side of the interface, and the same atoms of each slab alone, for up to three pairs of endings. The values are those of the pair with the highest work of separation less the cost of its two cuts, which is the potential's less what the bare slabs gain in DFT. Band edges are those of the unstrained bulk crystals in HSE06, plus any spin–orbit shift from r²SCAN in VASP, lined up by the atoms' potentials in each slab's middle, and followed to the interface along any field there.", "check_against_measurements": {"summary": "The valence offsets were compared with published measurements on 103 pairs, whatever face was measured, and the conduction offsets on 40, many of them derived from measured gaps. They were 0.91 and 0.93 eV off (root mean square). Half of the valence offsets were within 0.38 eV, but 19 missed by over 1 eV, and the worst by 3.9 eV. Sorted afterwards, those with a face that is said to be made neutral by a partly filled plane, or with a warning of a field, did no better than predicting no change, and those with a gap of over 6 eV were about 1.2 eV off. The work and the dipole are unchecked. About a fifth of the library was added after this comparison: most of its magnets, ordered alloys and semimetals, every crystal of over 24 atoms, and those with Pr, Nd or a noble gas.", "properties": {"valence offset": {"bar": "missed, with a mean error in a change of 0.92 eV, against a bar of 0.35 and 1.76 for predicting no change", "least_change_taken_as_resolved": "0.95 eV"}, "conduction offset": {"bar": "missed, with a mean error in a change of 0.70 eV, against a bar of 0.35 and 1.42 for predicting no change", "least_change_taken_as_resolved": "0.95 eV"}}}, "known_limit": "Our DFT code often warns that a k-mesh, which is shifted off Γ, lacks the crystal's symmetry. For 107 bulk crystals with that warning, the HSE06 gaps were within 0.1 eV of VASP's. Its effect on the slabs is untested.", "warnings": ["Nothing tests how far the two crystals would react in time, or whether this interface could be grown. Other faces, endings or oxygen contents can give very different values."], "caution": "Some of these results are doubtful; see the notes after them.", "substrate": {"formula": "Ba2ZrS4", "space_group": "I4/mmm", "lattice_lengths_A": [4.958, 4.958, 15.764], "face": "(001)", "cells_in_the_ending": 1, "outer_planes_before_relaxing": "S, Ba at 0.3 Å, ZrS₂ at 2.6 Å", "on_the_relaxed_bare_face": "each element's outermost atom lies at a depth of 0.0 Å for S, 0.4 Å for Ba and 2.5 Å for Zr", "hse06_gap_eV": 1.36, "r2scan_rvv10_gap_without_spin_orbit_coupling_eV": 0.9, "spin_orbit_coupling_included": true, "bare_ionisation_energy_eV": 4.93, "bare_electron_affinity_eV": 3.57}, "film": {"formula": "Ba3GeO", "space_group": "Pnma", "lattice_lengths_A": [7.586, 10.701, 7.507], "face": "(010)", "cells_in_the_ending": 1, "outer_planes_before_relaxing": "O, Ba₂ at 0.4 Å, Ba₂Ge₂ at 2.7 Å (the cut goes through a plane of O₂, and leaves it partly filled, with O)", "on_the_relaxed_bare_face": "each element's outermost atom lies at a depth of 0.0 Å for Ba, 0.2 Å for O and 2.3 Å for Ge", "note": "The lattice lengths are the unstrained crystal's, and the bare levels the strained film's.", "hse06_gap_eV": 0.58, "r2scan_rvv10_gap_without_spin_orbit_coupling_eV": 0.47, "spin_orbit_coupling_included": true, "bare_ionisation_energy_eV": 2.15, "bare_electron_affinity_eV": 1.57}, "fit": "2 cells of Ba₃GeO(010) on 5 of Ba₂ZrS₄(001), with [10-1] along [2-10], in 122.9 Å² and 205 atoms; the film is strained by +4.4% and +3.4% in the plane and −2.7% along its normal", "values": {"valence_offset_eV": 1.8, "conduction_offset_eV": 1.02, "work_of_separation_J_per_m2": 0.68, "shortest_distance_across_A": 2.63, "interface_dipole_eV": -0.98, "alignment": "a broken gap (type III), with the lower conduction edge in Ba₂ZrS₄ and the higher valence edge in Ba₃GeO"}, "standard_errors": {"valence_offset_eV": 0.2, "conduction_offset_eV": 0.2, "interface_dipole_eV": 0.2}, "definitions": {"valence_offset_eV": "The film's valence edge less the substrate's.", "conduction_offset_eV": "The film's conduction edge less the substrate's.", "work_of_separation_J_per_m2": "The energy to part the interface into two relaxed slabs, with the film still strained.", "shortest_distance_across_A": "The shortest distance between an atom of the substrate and one of the film.", "interface_dipole_eV": "How far joining raises the film's levels against the substrate's, from where a common vacuum level puts them.", "standard_errors": "Rough allowances for tied endings, a field in a slab, charge in r²SCAN's bands or a semimetal's gap on the k-mesh. They aren't statistical, and leave out the method's own error."}, "search": ["the learned potential PET-MAD, with D3's dispersion, relaxed 32 placings, and has a work of separation of 0.72 J/m² for this one", "Ba₂ZrS₄ ends, before relaxing and in one cell of its face, in S, Ba at 0.3 Å, ZrS₂ at 2.6 Å", "Ba₃GeO ends, before relaxing and in one cell of its face, in O, Ba₂ at 0.4 Å, Ba₂Ge₂ at 2.7 Å (the cut goes through a plane of O₂, and leaves it partly filled, with O)"], "other_endings": [], "bonding": "shortest distance across 2.63 Å (O–Ba, the film's atom first); contacts within 1.17 times their covalent radii and 0.7 Å of both atoms' shortest: O–Ba 1.6 per nm² at 2.63–2.64 Å, Ba–S 4.1 per nm² at 2.91–3.11 Å", "structure": {"cell_A": [[4.958, 9.917, 0.0], [-9.917, 4.958, 0.0], [0.0, 0.0, 64.0]], "symbols": "S Ba Zr S S Ba S S Ba Zr S S Ba S S Ba Zr S S Ba S S Ba Zr S S Ba S S Ba Zr S S Ba S S Ba Zr S S Ba S S Ba Zr S S Ba S S Ba Zr S S Ba S S Ba Zr S S Ba S S Ba Zr S S Ba S S Ba Zr S S Ba S S Ba Zr S S Ba S S Ba Zr S S Ba S S Ba Zr S S Ba S S Ba Zr S S Ba S O Ba Ba Ba Ba Ge Ge Ba Ba O O Ba Ba Ba Ba Ge Ge Ba Ba O O Ba Ba Ba Ba Ge Ge Ba Ba O O Ba Ba Ba Ba Ge Ge Ba Ba O O Ba Ba Ba Ba Ge Ge Ba Ba O O Ba Ba Ba Ba Ge Ge Ba Ba O O Ba Ba Ba Ba Ge Ge Ba Ba O O Ba Ba Ba Ba Ge Ge Ba Ba O O Ba Ba Ba Ba Ge Ge Ba Ba O O Ba Ba Ba Ba Ge Ge Ba Ba O", "substrate_atoms": 105, "positions_from_the_learned_potential_A": [[-0.01, 9.91, 7.68], [-2.47, 7.44, 8.11], [0.0, 9.91, 10.21], [-2.48, 9.91, 10.25], [0.01, 7.44, 10.25], [-2.48, 7.44, 12.48], [-4.96, 4.96, 12.83], [-2.48, 7.44, 15.55], [-4.96, 4.96, 15.89], [-2.48, 7.44, 18.13], [-0.0, 7.44, 18.13], [-2.48, 9.92, 18.13], [-0.0, 9.92, 20.37], [-2.48, 7.44, 20.71], [-0.0, 9.92, 23.43], [-2.48, 7.44, 23.78], [-4.98, 4.95, 25.92], [-2.49, 4.97, 26.01], [-4.97, 7.44, 25.87], [-2.54, 7.51, 28.01], [-5.01, 5.35, 28.49], [-4.96, 4.95, 7.68], [-2.47, 12.39, 8.11], [-4.96, 4.96, 10.21], [-7.44, 4.96, 10.25], [-4.95, 2.48, 10.25], [-2.48, 12.4, 12.48], [-4.96, 9.92, 12.83], [-2.48, 12.4, 15.55], [-4.96, 9.92, 15.89], [-2.48, 12.4, 18.13], [-0.0, 12.4, 18.13], [-7.44, 4.96, 18.13], [-4.96, 4.96, 20.37], [-2.48, 12.4, 20.71], [-4.96, 4.96, 23.43], [-2.48, 12.4, 23.78], [-4.95, 9.89, 25.91], [-2.46, 9.95, 25.99], [-4.95, 12.39, 26.01], [-2.62, 12.3, 28.15], [-4.85, 9.78, 28.58], [-4.96, 9.91, 7.68], [-7.43, 7.44, 8.11], [-4.96, 9.91, 10.21], [-7.44, 9.91, 10.25], [-4.95, 7.44, 10.25], [-7.44, 7.44, 12.48], [-9.92, 4.96, 12.83], [-7.44, 7.44, 15.55], [-9.92, 4.96, 15.89], [-7.44, 7.44, 18.13], [-4.96, 7.44, 18.13], [2.48, 4.96, 18.13], [-4.96, 9.92, 20.37], [-7.44, 7.44, 20.71], [-4.96, 9.92, 23.43], [-7.44, 7.44, 23.78], [-0.01, 0.01, 25.97], [-7.45, 4.92, 25.99], [-0.03, 2.48, 26.07], [-7.48, 7.43, 28.02], [-9.72, 4.87, 28.71], [4.95, 9.91, 7.68], [2.49, 7.44, 8.11], [-4.96, 14.87, 10.21], [2.48, 9.91, 10.25], [-4.95, 12.39, 10.25], [2.48, 7.44, 12.48], [0.0, 4.96, 12.83], [2.48, 7.44, 15.55], [0.0, 4.96, 15.89], [2.48, 7.44, 18.13], [-4.96, 12.4, 18.13], [2.48, 9.92, 18.13], [4.96, 9.92, 20.37], [2.48, 7.44, 20.71], [4.96, 9.92, 23.43], [2.48, 7.44, 23.78], [-0.01, 4.96, 25.95], [-7.44, 9.91, 26.03], [0.02, 7.43, 25.95], [2.64, 7.38, 28.11], [-0.02, 4.99, 28.63], [-0.01, 4.95, 7.68], [-2.47, 2.48, 8.11], [0.0, 4.96, 10.21], [-2.48, 4.96, 10.25], [0.01, 2.48, 10.25], [-2.48, 2.48, 12.48], [0.0, 9.92, 12.83], [-2.48, 2.48, 15.55], [0.0, 9.92, 15.89], [-2.48, 2.48, 18.13], [-0.0, 2.48, 18.13], [-2.48, 4.96, 18.13], [-0.0, 4.96, 20.37], [-2.48, 2.48, 20.71], [-0.0, 4.96, 23.43], [-2.48, 2.48, 23.78], [0.03, 9.89, 25.99], [2.49, 9.96, 26.15], [0.01, 12.39, 26.28], [-2.59, 3.04, 28.56], [-0.09, 9.52, 28.74], [-6.6, 11.11, 56.32], [1.29, 7.27, 56.22], [-6.93, 8.84, 56.3], [-2.04, 8.87, 54.15], [-5.39, 11.88, 54.33], [0.38, 4.85, 54.16], [2.49, 9.79, 54.08], [-7.04, 8.76, 51.98], [1.1, 7.27, 52.0], [-1.35, 8.84, 51.65], [-6.12, 11.39, 51.57], [-5.36, 14.05, 51.18], [-3.56, 10.51, 51.17], [-0.65, 8.94, 48.96], [-6.75, 11.07, 48.96], [-2.63, 12.88, 48.96], [-5.05, 7.92, 48.96], [-3.57, 10.5, 46.75], [-5.36, 14.05, 46.74], [-6.22, 11.38, 46.36], [-1.27, 8.9, 46.35], [1.03, 7.3, 45.96], [-7.1, 8.72, 45.97], [-1.88, 8.86, 43.75], [-5.7, 11.7, 43.75], [0.1, 4.92, 43.75], [2.5, 9.89, 43.75], [-7.1, 8.72, 41.53], [1.03, 7.29, 41.54], [-1.27, 8.9, 41.15], [-6.23, 11.38, 41.15], [-5.36, 14.05, 40.77], [-3.56, 10.51, 40.76], [-0.65, 8.94, 38.55], [-6.75, 11.07, 38.55], [-2.63, 12.88, 38.55], [-5.05, 7.92, 38.55], [-3.57, 10.5, 36.33], [-5.36, 14.05, 36.32], [-6.23, 11.43, 36.16], [-1.43, 8.95, 35.92], [1.38, 7.42, 35.41], [-6.92, 8.84, 35.59], [-2.01, 8.75, 33.46], [-5.4, 13.66, 31.5], [0.21, 4.97, 33.74], [2.71, 10.34, 33.74], [-5.43, 9.96, 31.52], [0.66, 6.64, 31.07], [3.0, 6.93, 30.69], [-4.12, 3.67, 56.32], [-6.14, 4.79, 56.22], [0.5, 11.32, 56.3], [0.44, 1.43, 54.15], [-2.91, 4.44, 54.33], [-2.1, 12.28, 54.16], [-4.95, 7.31, 54.08], [0.4, 11.24, 51.98], [-6.34, 4.8, 52.0], [-8.79, 6.36, 51.65], [-3.64, 3.95, 51.57], [-2.88, 6.61, 51.18], [-1.08, 3.07, 51.17], [-8.09, 6.46, 48.96], [-4.27, 3.63, 48.96], [-0.15, 5.44, 48.96], [2.39, 10.39, 48.96], [-1.09, 3.06, 46.75], [-2.88, 6.61, 46.74], [-3.74, 3.94, 46.36], [-8.71, 6.42, 46.35], [-6.41, 4.82, 45.96], [0.33, 11.2, 45.97], [0.6, 1.43, 43.75], [-3.22, 4.26, 43.75], [-2.37, 12.36, 43.75], [-4.93, 7.41, 43.75], [0.34, 11.2, 41.53], [-6.4, 4.81, 41.54], [-8.7, 6.42, 41.15], [-3.75, 3.95, 41.15], [-2.88, 6.61, 40.77], [-1.08, 3.07, 40.76], [-8.09, 6.46, 38.55], [-4.27, 3.63, 38.55], [-0.15, 5.44, 38.55], [2.39, 10.39, 38.55], [-1.09, 3.06, 36.33], [-2.88, 6.61, 36.32], [-3.75, 3.9, 35.97], [-8.59, 6.48, 35.91], [-6.37, 4.75, 35.43], [0.31, 11.27, 35.64], [0.9, 1.83, 33.4], [-2.81, 4.01, 33.17], [-2.47, 12.17, 32.98], [-4.92, 7.18, 33.5], [0.43, 10.95, 31.38], [-5.71, 4.78, 31.26], [-3.71, 3.24, 30.91]], "relaxed_positions_A": [[-0.01, 9.91, 7.68], [-2.47, 7.44, 8.11], [0.0, 9.91, 10.21], [-2.48, 9.91, 10.25], [0.01, 7.44, 10.25], [-2.48, 7.44, 12.48], [-4.96, 4.96, 12.83], [-2.48, 7.44, 15.55], [-4.96, 4.96, 15.89], [-2.48, 7.44, 18.13], [0.0, 7.44, 18.13], [-2.48, 9.92, 18.13], [0.0, 9.92, 20.37], [-2.48, 7.44, 20.71], [0.0, 9.92, 23.43], [-2.48, 7.44, 23.78], [-4.98, 4.95, 25.94], [-2.49, 4.97, 26.01], [-4.97, 7.44, 25.87], [-2.56, 7.5, 28.03], [-5.0, 5.32, 28.49], [-4.96, 4.95, 7.68], [-2.47, 12.39, 8.11], [-4.96, 4.96, 10.21], [-7.44, 4.96, 10.25], [-4.95, 2.48, 10.25], [-2.48, 12.4, 12.48], [-4.96, 9.92, 12.83], [-2.48, 12.4, 15.55], [-4.96, 9.92, 15.89], [-2.48, 12.4, 18.13], [0.0, 12.4, 18.13], [-7.44, 4.96, 18.13], [-4.96, 4.96, 20.37], [-2.48, 12.4, 20.71], [-4.96, 4.96, 23.43], [-2.48, 12.4, 23.78], [-4.95, 9.9, 25.93], [-2.46, 9.93, 25.99], [-4.95, 12.4, 26.0], [-2.61, 12.31, 28.1], [-4.86, 9.81, 28.58], [-4.96, 9.91, 7.68], [-7.43, 7.44, 8.11], [-4.96, 9.91, 10.21], [-7.44, 9.91, 10.25], [-4.95, 7.44, 10.25], [-7.44, 7.44, 12.48], [-9.92, 4.96, 12.83], [-7.44, 7.44, 15.55], [-9.92, 4.96, 15.89], [-7.44, 7.44, 18.13], [-4.96, 7.44, 18.13], [2.48, 4.96, 18.13], [-4.96, 9.92, 20.37], [-7.44, 7.44, 20.71], [-4.96, 9.92, 23.43], [-7.44, 7.44, 23.78], [-0.01, 0.03, 26.0], [-7.45, 4.93, 25.96], [-0.02, 2.49, 26.07], [-7.45, 7.43, 28.01], [-9.63, 4.9, 28.74], [4.95, 9.91, 7.68], [2.49, 7.44, 8.11], [-4.96, 14.87, 10.21], [2.48, 9.91, 10.25], [-4.95, 12.39, 10.25], [2.48, 7.44, 12.48], [0.0, 4.96, 12.83], [2.48, 7.44, 15.55], [0.0, 4.96, 15.89], [2.48, 7.44, 18.13], [-4.96, 12.4, 18.13], [2.48, 9.92, 18.13], [4.96, 9.92, 20.37], [2.48, 7.44, 20.71], [4.96, 9.92, 23.43], [2.48, 7.44, 23.78], [-0.01, 4.97, 25.97], [-7.43, 9.91, 26.02], [0.01, 7.43, 25.96], [2.62, 7.35, 28.12], [-0.02, 4.99, 28.64], [-0.01, 4.95, 7.68], [-2.47, 2.48, 8.11], [0.0, 4.96, 10.21], [-2.48, 4.96, 10.25], [0.01, 2.48, 10.25], [-2.48, 2.48, 12.48], [0.0, 9.92, 12.83], [-2.48, 2.48, 15.55], [0.0, 9.92, 15.89], [-2.48, 2.48, 18.13], [0.0, 2.48, 18.13], [-2.48, 4.96, 18.13], [0.0, 4.96, 20.37], [-2.48, 2.48, 20.71], [0.0, 4.96, 23.43], [-2.48, 2.48, 23.78], [0.03, 9.89, 26.01], [2.49, 9.95, 26.18], [0.02, 12.38, 26.27], [-2.6, 3.02, 28.57], [-0.1, 9.5, 28.76], [-6.61, 11.06, 56.3], [1.28, 7.22, 56.19], [-6.95, 8.79, 56.27], [-2.05, 8.82, 54.12], [-5.4, 11.83, 54.31], [0.36, 4.8, 54.14], [2.47, 9.74, 54.06], [-7.05, 8.71, 51.96], [1.08, 7.23, 51.97], [-1.37, 8.8, 51.62], [-6.13, 11.34, 51.55], [-5.37, 14.0, 51.16], [-3.57, 10.46, 51.15], [-0.67, 8.89, 48.94], [-6.76, 11.02, 48.93], [-2.65, 12.83, 48.94], [-5.06, 7.87, 48.94], [-3.58, 10.45, 46.72], [-5.37, 14.0, 46.71], [-6.23, 11.33, 46.33], [-1.28, 8.85, 46.33], [1.02, 7.25, 45.94], [-7.12, 8.67, 45.95], [-1.9, 8.82, 43.73], [-5.71, 11.65, 43.73], [0.09, 4.87, 43.73], [2.49, 9.84, 43.73], [-7.11, 8.67, 41.51], [1.02, 7.24, 41.52], [-1.28, 8.85, 41.13], [-6.24, 11.34, 41.12], [-5.37, 14.0, 40.74], [-3.57, 10.46, 40.73], [-0.67, 8.89, 38.52], [-6.76, 11.02, 38.52], [-2.65, 12.83, 38.52], [-5.06, 7.87, 38.52], [-3.58, 10.45, 36.31], [-5.37, 14.0, 36.3], [-6.24, 11.41, 36.15], [-1.42, 8.91, 35.89], [1.34, 7.48, 35.44], [-6.98, 8.85, 35.55], [-1.97, 8.71, 33.45], [-5.44, 13.64, 31.51], [0.16, 4.98, 33.83], [2.68, 10.35, 33.71], [-5.41, 10.0, 31.54], [0.64, 6.66, 31.1], [2.98, 6.92, 30.7], [-4.13, 3.62, 56.3], [-6.16, 4.74, 56.19], [0.49, 11.27, 56.27], [0.43, 1.39, 54.12], [-2.92, 4.4, 54.31], [-2.12, 12.24, 54.14], [-4.97, 7.26, 54.06], [0.39, 11.19, 51.96], [-6.35, 4.75, 51.97], [-8.81, 6.32, 51.62], [-3.65, 3.9, 51.55], [-2.89, 6.56, 51.16], [-1.1, 3.02, 51.15], [-8.1, 6.41, 48.94], [-4.28, 3.59, 48.93], [-0.17, 5.39, 48.94], [2.38, 10.35, 48.94], [-1.1, 3.02, 46.72], [-2.89, 6.56, 46.71], [-3.75, 3.9, 46.33], [-8.72, 6.37, 46.33], [-6.42, 4.77, 45.94], [0.32, 11.15, 45.95], [0.58, 1.38, 43.73], [-3.23, 4.21, 43.73], [-2.39, 12.31, 43.73], [-4.95, 7.36, 43.73], [0.33, 11.15, 41.51], [-6.42, 4.76, 41.52], [-8.72, 6.37, 41.13], [-3.76, 3.9, 41.12], [-2.89, 6.56, 40.74], [-1.1, 3.02, 40.73], [-8.1, 6.41, 38.52], [-4.28, 3.59, 38.52], [-0.17, 5.39, 38.52], [2.38, 10.35, 38.52], [-1.1, 3.02, 36.31], [-2.89, 6.56, 36.3], [-3.78, 3.89, 35.95], [-8.62, 6.45, 35.86], [-6.41, 4.77, 35.42], [0.24, 11.3, 35.62], [0.86, 1.82, 33.37], [-2.87, 4.02, 33.19], [-2.49, 12.18, 33.07], [-4.92, 7.2, 33.45], [0.36, 11.0, 31.38], [-5.76, 4.8, 31.24], [-3.76, 3.27, 30.91]], "largest_force_eV_per_A": 0.037}, "notes_on_the_results": {"warnings": ["The slab of Ba₂ZrS₄ carries a field, by which its levels are put 0.27 eV lower at the interface than in its middle. The values are less sure for that.", "The slab of Ba₃GeO carries a field, by which its levels are put 0.12 eV higher at the interface than in its middle. The values are less sure for that.", "Ba₃GeO's bare levels, and so the dipole, are those of its partly filled plane, and may be far from a real surface's. So may the line-up, where the crystals hardly bond.", "In r²SCAN's narrower gaps the two crystals' bands overlap, so charge that passes between them may make the offsets too small.", "The joined cell has rearranged, moving an atom of Ba in Ba₃GeO by 2.7 Å, and another search could end elsewhere.", "The crystals have begun to react or mix, and the values include that. These atoms have lost at least half of their shortest bonds to their own crystal, and are bonded to the other: 1 Ba of Ba₃GeO (from O to S).", "Alone, the slab of Ba₃GeO has rearranged, moving an atom of Ba by 2.6 Å. Its bare levels are that slab's, and the work is measured against it."]}, "run_times": ["structure search with the learned potential PET-MAD and D3 (205 atoms): 484 s on 16 vCPUs (AMD EPYC).", "r²SCAN+rVV10 potentials and edges of a bulk crystal in our DFT code, 2 runs (7 to 20 atoms): 7 to 20 s each on 16 vCPUs (AMD EPYC, Intel Xeon).", "HSE06 band edges of a bulk crystal in our DFT code (7 atoms): 10 s on 16 vCPUs (AMD EPYC).", "HSE06 band edges of a bulk crystal in our DFT code (20 atoms): 7 s on 60 vCPUs (AMD EPYC).", "r²SCAN+rVV10 relaxation of a slab in our DFT code, 2 runs (105 to 205 atoms): 43 to 1,115 s each on 16 vCPUs (Intel Xeon).", "r²SCAN+rVV10 single point of a slab in our DFT code, 2 runs (105 to 205 atoms): 32 to 318 s each on 16 vCPUs (AMD EPYC, Intel Xeon).", "r²SCAN+rVV10 relaxation of a slab in our DFT code (100 atoms): 889 s on 16 vCPUs (Intel Xeon).", "r²SCAN+rVV10 single point of a slab in our DFT code (100 atoms): 341 s on 16 vCPUs (Intel Xeon)."]}